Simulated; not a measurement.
{"material": "Pa-3 MgSe₂(110) on R-3m YOF(0001)", "family": "junctions of semiconductors and insulators", "design": {"substrate": "YOF", "film": "MgSe2", "fit": 1}, "method": "One abrupt interface between two stoichiometric slabs in vacuum, at 0 K, with the film strained to the substrate. Indices are on the axes of each space group's standard setting. Each crystal was relaxed beforehand in r²SCAN+rVV10 in VASP. The learned potential PET-MAD ranked its faces and endings, and with D3 chose the arrangement, and but for magnetic metals and some other magnets set the film's thinning and inner displacements and each slab's far face, which DFT holds as they are. r²SCAN+rVV10 in our DFT code (PAW, 480 eV, dipole correction) relaxed up to 6 Å on each side of the interface, and the same atoms of each slab alone, for up to three pairs of endings. The values are those of the pair with the highest work of separation less the cost of its two cuts, which is the potential's less what the bare slabs gain in DFT. Band edges are those of the unstrained bulk crystals in HSE06, plus any spin–orbit shift from r²SCAN in VASP, lined up by the atoms' potentials in each slab's middle, and followed to the interface along any field there.", "check_against_measurements": {"summary": "The valence offsets were compared with published measurements on 103 pairs, whatever face was measured, and the conduction offsets on 40, many of them derived from measured gaps. They were 0.91 and 0.93 eV off (root mean square). Half of the valence offsets were within 0.38 eV, but 19 missed by over 1 eV, and the worst by 3.9 eV. Sorted afterwards, those with a face that is said to be made neutral by a partly filled plane, or with a warning of a field, did no better than predicting no change, and those with a gap of over 6 eV were about 1.2 eV off. The work and the dipole are unchecked. About a fifth of the library was added after this comparison: most of its magnets, ordered alloys and semimetals, every crystal of over 24 atoms, and those with Pr, Nd or a noble gas.", "properties": {"valence offset": {"bar": "missed, with a mean error in a change of 0.92 eV, against a bar of 0.35 and 1.76 for predicting no change", "least_change_taken_as_resolved": "0.95 eV"}, "conduction offset": {"bar": "missed, with a mean error in a change of 0.70 eV, against a bar of 0.35 and 1.42 for predicting no change", "least_change_taken_as_resolved": "0.95 eV"}}}, "known_limit": "Our DFT code often warns that a k-mesh, which is shifted off Γ, lacks the crystal's symmetry. For 107 bulk crystals with that warning, the HSE06 gaps were within 0.1 eV of VASP's. Its effect on the slabs is untested.", "warnings": ["Nothing tests how far the two crystals would react in time, or whether this interface could be grown. Other faces, endings or oxygen contents can give very different values."], "caution": "Some of these results are doubtful; see the notes after them.", "substrate": {"formula": "YOF", "space_group": "R-3m", "lattice_lengths_A": [3.786, 3.786, 18.832], "face": "(0001)", "cells_in_the_ending": 1, "outer_planes_before_relaxing": "F, Y at 1.0 Å, O at 1.6 Å", "on_the_relaxed_bare_face": "each element's outermost atom lies at a depth of 0.0 Å for F, 1.1 Å for Y and 1.6 Å for O", "hse06_gap_eV": 6.66, "r2scan_rvv10_gap_without_spin_orbit_coupling_eV": 5.47, "spin_orbit_coupling_included": true, "bare_ionisation_energy_eV": 7.53, "bare_electron_affinity_eV": 0.87}, "film": {"formula": "MgSe2", "space_group": "Pa-3", "lattice_lengths_A": [6.441, 6.441, 6.441], "face": "(110)", "cells_in_the_ending": 1, "outer_planes_before_relaxing": "Se, Mg₂Se₂ at 1.0 Å, Se at 1.9 Å, Se at 2.3 Å", "on_the_relaxed_bare_face": "each element's outermost atom lies at a depth of 0.0 Å for Se and 1.3 Å for Mg", "note": "The lattice lengths are the unstrained crystal's, and the bare levels the strained film's.", "hse06_gap_eV": 2.67, "r2scan_rvv10_gap_without_spin_orbit_coupling_eV": 2.09, "spin_orbit_coupling_included": true, "bare_ionisation_energy_eV": 6.15, "bare_electron_affinity_eV": 3.49}, "fit": "2 cells of MgSe₂(110) on 10 of YOF(0001), with [001] along [10-10], in 124.1 Å² and 276 atoms; the film is strained by +3.9% and +1.8% in the plane and −1.5% along its normal", "values": {"valence_offset_eV": 2.52, "conduction_offset_eV": -1.47, "work_of_separation_J_per_m2": 0.59, "shortest_distance_across_A": 1.85, "interface_dipole_eV": 1.14, "alignment": "straddling (type I), with the lower conduction edge in MgSe₂ and the higher valence edge in MgSe₂"}, "standard_errors": {}, "definitions": {"valence_offset_eV": "The film's valence edge less the substrate's.", "conduction_offset_eV": "The film's conduction edge less the substrate's.", "work_of_separation_J_per_m2": "The energy to part the interface into two relaxed slabs, with the film still strained.", "shortest_distance_across_A": "The shortest distance between an atom of the substrate and one of the film.", "interface_dipole_eV": "How far joining raises the film's levels against the substrate's, from where a common vacuum level puts them."}, "search": ["the learned potential PET-MAD, with D3's dispersion, relaxed 32 placings, and has a work of separation of 0.69 J/m² for this one", "YOF ends, before relaxing and in one cell of its face, in F, Y at 1.0 Å, O at 1.6 Å", "MgSe₂ ends, before relaxing and in one cell of its face, in Se, Mg₂Se₂ at 1.0 Å, Se at 1.9 Å, Se at 2.3 Å"], "other_endings": [], "bonding": "shortest distance across 1.85 Å (Mg–F, the film's atom first); contacts within 1.17 times their covalent radii and 0.7 Å of both atoms' shortest: Mg–F 3.2 per nm² at 1.85–1.99 Å, Se–Y 4.0 per nm² at 2.85–3.30 Å", "structure": {"cell_A": [[0.0, 6.558, 0.0], [-18.93, 0.0, 0.0], [0.0, 0.0, 50.4]], "symbols": "F Y O O Y F F Y O O Y F F Y O O Y F F Y O O Y F F Y O O Y F F Y O O Y F F Y O O Y F F Y O O Y F F Y O O Y F F Y O O Y F F Y O O Y F F Y O O Y F F Y O O Y F F Y O O Y F F Y O O Y F F Y O O Y F F Y O O Y F F Y O O Y F F Y O O Y F F Y O O Y F F Y O O Y F F Y O O Y F F Y O O Y F F Y O O Y F F Y O O Y F F Y O O Y F F Y O O Y F F Y O O Y F F Y O O Y F F Y O O Y F Se Mg Mg Se Se Se Se Mg Mg Se Se Se Se Mg Mg Se Se Se Se Mg Mg Se Se Se Se Mg Mg Se Se Se Se Mg Mg Se Se Se Se Mg Mg Se Se Se Se Mg Mg Se Se Se Se Mg Mg Se Se Se Se Mg Mg Se Se Se Se Mg Mg Se Se Se Se Mg Mg Se Se Se Se Mg Mg Se Se Se Se Mg Mg Se Se Se Se Mg Mg Se Se Se Se Mg Mg Se Se Se", "substrate_atoms": 180, "positions_from_the_learned_potential_A": [[-13.25, 1.1, 6.92], [-15.14, 2.19, 7.98], [-15.14, 0.0, 8.55], [-15.14, 2.19, 10.24], [-17.04, 3.28, 10.8], [-13.25, 1.09, 11.86], [-13.25, 3.28, 13.21], [-13.25, 1.09, 14.26], [-15.14, 2.19, 14.82], [-13.25, 1.09, 16.53], [-15.14, 2.19, 17.09], [-15.14, 0.0, 18.13], [-15.13, 2.19, 19.52], [-17.05, 3.28, 20.52], [-13.25, 1.1, 21.14], [-13.25, 3.36, 22.71], [-13.25, 1.25, 23.39], [-15.14, 2.31, 24.33], [-15.14, 4.38, 6.92], [-17.04, 5.46, 7.98], [-17.04, 3.28, 8.55], [-17.04, 5.47, 10.24], [-0.0, 0.0, 10.8], [-15.14, 4.37, 11.86], [-15.14, 6.56, 13.21], [-15.14, 4.37, 14.26], [-17.04, 5.46, 14.82], [-15.14, 4.37, 16.53], [-17.04, 5.46, 17.09], [-17.04, 3.28, 18.13], [-17.04, 5.47, 19.53], [-18.9, 6.53, 20.56], [-15.15, 4.4, 21.09], [-15.12, 6.51, 22.97], [-15.15, 4.33, 23.34], [-17.38, 4.82, 25.03], [-9.46, 1.1, 6.92], [-11.36, 2.19, 7.98], [-11.36, 0.0, 8.55], [-11.36, 2.19, 10.24], [-13.25, 3.28, 10.8], [-9.47, 1.09, 11.86], [-9.47, 3.28, 13.21], [-9.47, 1.09, 14.26], [-11.36, 2.19, 14.82], [-9.47, 1.09, 16.53], [-11.36, 2.19, 17.09], [-11.36, 0.0, 18.13], [-11.36, 2.2, 19.52], [-13.25, 3.31, 20.49], [-9.52, 1.13, 21.17], [-9.48, 3.35, 22.79], [-9.49, 1.22, 23.45], [-11.4, 2.31, 24.35], [-11.36, 4.38, 6.92], [-13.25, 5.46, 7.98], [-13.25, 3.28, 8.55], [-13.25, 5.47, 10.24], [-15.14, 0.0, 10.8], [-11.36, 4.37, 11.86], [-11.36, 6.56, 13.21], [-11.36, 4.37, 14.26], [-13.25, 5.46, 14.82], [-11.36, 4.37, 16.53], [-13.25, 5.46, 17.09], [-13.25, 3.28, 18.13], [-13.25, 5.48, 19.52], [-15.13, 0.01, 20.57], [-11.35, 4.41, 21.11], [-11.37, 6.53, 22.99], [-11.37, 4.35, 23.36], [-13.29, 4.52, 25.03], [-5.68, 1.1, 6.92], [-7.57, 2.19, 7.98], [-7.57, 0.0, 8.55], [-7.57, 2.19, 10.24], [-9.47, 3.28, 10.8], [-5.68, 1.09, 11.86], [-5.68, 3.28, 13.21], [-5.68, 1.09, 14.26], [-7.57, 2.19, 14.82], [-5.68, 1.09, 16.53], [-7.57, 2.19, 17.09], [-7.57, 0.0, 18.13], [-7.59, 2.18, 19.54], [-9.47, 3.3, 20.54], [-5.73, 1.06, 21.15], [-5.57, 3.22, 22.84], [-5.79, 1.05, 23.42], [-7.56, 2.28, 24.31], [-7.57, 4.38, 6.92], [-9.46, 5.46, 7.98], [-9.46, 3.28, 8.55], [-9.46, 5.47, 10.24], [-11.36, 0.0, 10.8], [-7.57, 4.37, 11.86], [-7.57, 6.56, 13.21], [-7.57, 4.37, 14.26], [-9.47, 5.46, 14.82], [-7.57, 4.37, 16.53], [-9.47, 5.46, 17.09], [-9.47, 3.28, 18.13], [-9.46, 5.49, 19.54], [-11.36, 0.02, 20.58], [-7.54, 4.36, 21.13], [-7.71, 6.55, 22.86], [-7.52, 4.35, 23.34], [-9.22, 5.0, 24.96], [-1.89, 1.1, 6.92], [-3.79, 2.19, 7.98], [-3.78, 0.0, 8.55], [-3.79, 2.19, 10.24], [-5.68, 3.28, 10.8], [-1.89, 1.09, 11.86], [-1.89, 3.28, 13.21], [-1.89, 1.09, 14.26], [-3.79, 2.19, 14.82], [-1.89, 1.09, 16.53], [-3.79, 2.19, 17.09], [-3.79, 0.0, 18.13], [-3.79, 2.16, 19.55], [-5.66, 3.26, 20.56], [-1.84, 1.04, 21.14], [-2.01, 3.2, 22.86], [-1.78, 1.02, 23.39], [-3.9, 3.92, 25.46], [-3.78, 4.38, 6.92], [-5.68, 5.46, 7.98], [-5.68, 3.28, 8.55], [-5.68, 5.47, 10.24], [-7.57, 0.0, 10.8], [-3.79, 4.37, 11.86], [-3.79, 6.56, 13.21], [-3.79, 4.37, 14.26], [-5.68, 5.46, 14.82], [-3.79, 4.37, 16.53], [-5.68, 5.46, 17.09], [-5.68, 3.28, 18.13], [-5.69, 5.47, 19.53], [-7.61, 0.01, 20.57], [-3.79, 4.41, 21.08], [-3.78, 0.1, 22.86], [-3.79, 4.47, 23.36], [-5.79, 5.46, 24.34], [-17.03, 1.1, 6.92], [-18.93, 2.19, 7.98], [-18.93, 0.0, 8.55], [-18.93, 2.19, 10.24], [-1.89, 3.28, 10.8], [-17.04, 1.09, 11.86], [-17.04, 3.28, 13.21], [-17.04, 1.09, 14.26], [-18.93, 2.19, 14.82], [-17.04, 1.09, 16.53], [-18.93, 2.19, 17.09], [-18.93, 0.0, 18.13], [-18.91, 2.16, 19.53], [-1.92, 3.25, 20.56], [-16.98, 1.11, 21.14], [-17.02, 3.33, 22.76], [-16.99, 1.2, 23.4], [-18.91, 2.16, 24.23], [-18.93, 4.38, 6.92], [-1.89, 5.46, 7.98], [-1.89, 3.28, 8.55], [-1.89, 5.47, 10.24], [-3.79, 0.0, 10.8], [-18.93, 4.37, 11.86], [-0.0, 6.56, 13.21], [-18.93, 4.37, 14.26], [-1.89, 5.46, 14.82], [-0.0, 4.37, 16.53], [-1.89, 5.46, 17.09], [-1.89, 3.28, 18.13], [-1.88, 5.46, 19.52], [-3.79, 0.01, 20.56], [-0.05, 4.33, 21.12], [-18.78, 6.48, 22.85], [-0.06, 4.29, 23.35], [-1.78, 5.44, 24.38], [-6.15, 3.7, 43.48], [-1.28, 1.52, 42.03], [-6.13, 1.47, 42.13], [-2.3, 3.95, 42.52], [-0.47, 5.52, 42.47], [-6.08, 5.27, 41.66], [-8.39, 2.17, 41.16], [-3.74, 4.67, 40.33], [-8.51, 4.82, 40.29], [-2.84, 0.65, 40.17], [-4.7, 2.14, 40.1], [-8.5, 0.77, 39.2], [-1.4, 4.04, 38.98], [-6.13, 1.43, 37.97], [-1.4, 1.43, 37.97], [-7.1, 4.0, 37.98], [-5.17, 5.41, 37.98], [-1.4, 5.39, 37.0], [-3.78, 2.11, 36.71], [-8.5, 4.7, 35.73], [-3.77, 4.71, 35.73], [-7.53, 0.72, 35.73], [-0.01, 2.13, 35.73], [-3.76, 0.74, 34.76], [-6.13, 4.02, 34.47], [-1.4, 1.43, 33.49], [-6.14, 1.43, 33.49], [-2.37, 4.0, 33.49], [-0.44, 5.41, 33.49], [-6.14, 5.39, 32.51], [-8.51, 2.11, 32.23], [-3.79, 4.72, 31.27], [-8.49, 4.71, 31.22], [-2.82, 0.73, 31.28], [-4.75, 2.16, 31.28], [-8.48, 0.76, 30.25], [-1.41, 4.14, 30.04], [-6.14, 1.45, 28.96], [-1.42, 1.53, 29.08], [-7.13, 3.97, 28.93], [-5.23, 5.44, 29.06], [-1.38, 5.51, 28.07], [-3.77, 2.11, 27.87], [-8.77, 4.74, 26.84], [-3.68, 4.93, 26.99], [-7.55, 0.59, 26.89], [-18.88, 2.44, 27.14], [-3.72, 0.83, 25.86], [-15.61, 3.7, 43.48], [-10.74, 1.52, 42.03], [-15.6, 1.47, 42.13], [-11.77, 3.95, 42.52], [-9.93, 5.52, 42.47], [-15.54, 5.27, 41.66], [-17.86, 2.17, 41.16], [-13.2, 4.67, 40.33], [-17.97, 4.82, 40.29], [-12.3, 0.65, 40.17], [-14.16, 2.14, 40.1], [-17.97, 0.77, 39.2], [-10.87, 4.04, 38.98], [-15.6, 1.43, 37.97], [-10.87, 1.43, 37.97], [-16.57, 4.0, 37.98], [-14.63, 5.41, 37.98], [-10.87, 5.39, 37.0], [-13.24, 2.11, 36.71], [-17.96, 4.7, 35.73], [-13.23, 4.71, 35.73], [-17.0, 0.72, 35.73], [-9.47, 2.13, 35.73], [-13.23, 0.74, 34.76], [-15.6, 4.02, 34.47], [-10.87, 1.43, 33.49], [-15.6, 1.43, 33.49], [-11.84, 4.0, 33.49], [-9.9, 5.41, 33.49], [-15.6, 5.39, 32.51], [-17.97, 2.11, 32.23], [-13.23, 4.69, 31.29], [-17.95, 4.71, 31.23], [-12.27, 0.72, 31.25], [-14.21, 2.13, 31.28], [-17.96, 0.72, 30.29], [-10.84, 4.0, 30.02], [-15.62, 1.44, 28.95], [-10.85, 1.46, 28.97], [-16.57, 4.02, 28.92], [-14.63, 5.42, 29.15], [-10.98, 5.39, 28.08], [-13.26, 2.1, 27.8], [-17.91, 4.95, 26.87], [-13.24, 4.62, 26.98], [-17.05, 0.95, 26.71], [-9.46, 2.01, 26.74], [-13.42, 0.44, 26.13]], "relaxed_positions_A": [[-13.25, 1.1, 6.92], [-15.14, 2.19, 7.98], [-15.14, 0.0, 8.55], [-15.14, 2.19, 10.24], [-17.04, 3.28, 10.8], [-13.25, 1.09, 11.86], [-13.25, 3.28, 13.21], [-13.25, 1.09, 14.26], [-15.14, 2.19, 14.82], [-13.25, 1.09, 16.53], [-15.14, 2.19, 17.09], [-15.14, 0.0, 18.13], [-15.13, 2.19, 19.48], [-17.04, 3.28, 20.51], [-13.25, 1.11, 21.12], [-13.25, 3.37, 22.68], [-13.25, 1.26, 23.37], [-15.14, 2.3, 24.27], [-15.14, 4.38, 6.92], [-17.04, 5.46, 7.98], [-17.04, 3.28, 8.55], [-17.04, 5.47, 10.24], [-0.0, 0.0, 10.8], [-15.14, 4.37, 11.86], [-15.14, 6.56, 13.21], [-15.14, 4.37, 14.26], [-17.04, 5.46, 14.82], [-15.14, 4.37, 16.53], [-17.04, 5.46, 17.09], [-17.04, 3.28, 18.13], [-17.04, 5.47, 19.5], [-18.89, 6.53, 20.55], [-15.15, 4.39, 21.06], [-15.12, 6.5, 22.93], [-15.14, 4.33, 23.33], [-17.39, 4.79, 25.0], [-9.46, 1.1, 6.92], [-11.36, 2.19, 7.98], [-11.36, 0.0, 8.55], [-11.36, 2.19, 10.24], [-13.25, 3.28, 10.8], [-9.47, 1.09, 11.86], [-9.47, 3.28, 13.21], [-9.47, 1.09, 14.26], [-11.36, 2.19, 14.82], [-9.47, 1.09, 16.53], [-11.36, 2.19, 17.09], [-11.36, 0.0, 18.13], [-11.36, 2.2, 19.49], [-13.25, 3.31, 20.48], [-9.52, 1.13, 21.15], [-9.49, 3.35, 22.77], [-9.5, 1.23, 23.45], [-11.42, 2.31, 24.29], [-11.36, 4.38, 6.92], [-13.25, 5.46, 7.98], [-13.25, 3.28, 8.55], [-13.25, 5.47, 10.24], [-15.14, 0.0, 10.8], [-11.36, 4.37, 11.86], [-11.36, 6.56, 13.21], [-11.36, 4.37, 14.26], [-13.25, 5.46, 14.82], [-11.36, 4.37, 16.53], [-13.25, 5.46, 17.09], [-13.25, 3.28, 18.13], [-13.24, 5.49, 19.49], [-15.13, 0.01, 20.56], [-11.35, 4.41, 21.09], [-11.37, 6.53, 22.95], [-11.36, 4.35, 23.35], [-13.3, 4.47, 25.0], [-5.68, 1.1, 6.92], [-7.57, 2.19, 7.98], [-7.57, 0.0, 8.55], [-7.57, 2.19, 10.24], [-9.47, 3.28, 10.8], [-5.68, 1.09, 11.86], [-5.68, 3.28, 13.21], [-5.68, 1.09, 14.26], [-7.57, 2.19, 14.82], [-5.68, 1.09, 16.53], [-7.57, 2.19, 17.09], [-7.57, 0.0, 18.13], [-7.59, 2.18, 19.5], [-9.47, 3.29, 20.53], [-5.74, 1.05, 21.13], [-5.57, 3.22, 22.81], [-5.79, 1.05, 23.42], [-7.56, 2.28, 24.24], [-7.57, 4.38, 6.92], [-9.46, 5.46, 7.98], [-9.46, 3.28, 8.55], [-9.46, 5.47, 10.24], [-11.36, 0.0, 10.8], [-7.57, 4.37, 11.86], [-7.57, 6.56, 13.21], [-7.57, 4.37, 14.26], [-9.47, 5.46, 14.82], [-7.57, 4.37, 16.53], [-9.47, 5.46, 17.09], [-9.47, 3.28, 18.13], [-9.46, 5.49, 19.51], [-11.36, 0.02, 20.58], [-7.54, 4.36, 21.11], [-7.73, 6.55, 22.84], [-7.52, 4.35, 23.33], [-9.23, 4.98, 24.93], [-1.89, 1.1, 6.92], [-3.79, 2.19, 7.98], [-3.78, 0.0, 8.55], [-3.79, 2.19, 10.24], [-5.68, 3.28, 10.8], [-1.89, 1.09, 11.86], [-1.89, 3.28, 13.21], [-1.89, 1.09, 14.26], [-3.79, 2.19, 14.82], [-1.89, 1.09, 16.53], [-3.79, 2.19, 17.09], [-3.79, 0.0, 18.13], [-3.79, 2.16, 19.52], [-5.66, 3.26, 20.56], [-1.83, 1.04, 21.12], [-2.02, 3.2, 22.82], [-1.79, 1.02, 23.37], [-3.89, 3.95, 25.42], [-3.78, 4.38, 6.92], [-5.68, 5.46, 7.98], [-5.68, 3.28, 8.55], [-5.68, 5.47, 10.24], [-7.57, 0.0, 10.8], [-3.79, 4.37, 11.86], [-3.79, 6.56, 13.21], [-3.79, 4.37, 14.26], [-5.68, 5.46, 14.82], [-3.79, 4.37, 16.53], [-5.68, 5.46, 17.09], [-5.68, 3.28, 18.13], [-5.7, 5.47, 19.49], [-7.61, 0.01, 20.57], [-3.79, 4.41, 21.05], [-3.79, 0.1, 22.82], [-3.79, 4.48, 23.35], [-5.78, 5.45, 24.26], [-17.03, 1.1, 6.92], [-18.93, 2.19, 7.98], [-18.93, 0.0, 8.55], [-18.93, 2.19, 10.24], [-1.89, 3.28, 10.8], [-17.04, 1.09, 11.86], [-17.04, 3.28, 13.21], [-17.04, 1.09, 14.26], [-18.93, 2.19, 14.82], [-17.04, 1.09, 16.53], [-18.93, 2.19, 17.09], [-18.93, 0.0, 18.13], [-18.91, 2.16, 19.49], [-1.92, 3.25, 20.55], [-16.98, 1.11, 21.12], [-17.01, 3.34, 22.73], [-16.99, 1.19, 23.4], [-18.9, 2.16, 24.14], [-18.93, 4.38, 6.92], [-1.89, 5.46, 7.98], [-1.89, 3.28, 8.55], [-1.89, 5.47, 10.24], [-3.79, 0.0, 10.8], [-18.93, 4.37, 11.86], [0.0, 6.56, 13.21], [-18.93, 4.37, 14.26], [-1.89, 5.46, 14.82], [0.0, 4.37, 16.53], [-1.89, 5.46, 17.09], [-1.89, 3.28, 18.13], [-1.88, 5.46, 19.48], [-3.79, 0.01, 20.55], [-0.05, 4.32, 21.09], [-18.77, 6.47, 22.82], [-0.06, 4.29, 23.33], [-1.78, 5.43, 24.3], [-6.15, 3.68, 43.48], [-1.28, 1.5, 42.02], [-6.14, 1.45, 42.13], [-2.31, 3.94, 42.51], [-0.47, 5.51, 42.47], [-6.08, 5.25, 41.65], [-8.4, 2.16, 41.15], [-3.74, 4.65, 40.33], [-8.51, 4.81, 40.28], [-2.84, 0.63, 40.17], [-4.7, 2.12, 40.09], [-8.51, 0.75, 39.2], [-1.41, 4.03, 38.98], [-6.14, 1.41, 37.97], [-1.41, 1.41, 37.97], [-7.11, 3.99, 37.97], [-5.17, 5.39, 37.97], [-1.41, 5.37, 37.0], [-3.78, 2.09, 36.71], [-8.5, 4.68, 35.73], [-3.77, 4.69, 35.73], [-7.54, 0.7, 35.73], [-0.01, 2.12, 35.73], [-3.77, 0.73, 34.75], [-6.13, 4.0, 34.47], [-1.4, 1.41, 33.49], [-6.14, 1.41, 33.48], [-2.38, 3.99, 33.49], [-0.44, 5.39, 33.49], [-6.14, 5.37, 32.51], [-8.51, 2.09, 32.22], [-3.79, 4.71, 31.27], [-8.49, 4.69, 31.23], [-2.83, 0.72, 31.26], [-4.75, 2.14, 31.25], [-8.49, 0.74, 30.25], [-1.42, 4.12, 30.01], [-6.15, 1.43, 28.96], [-1.41, 1.51, 29.06], [-7.13, 3.96, 28.91], [-5.24, 5.42, 29.04], [-1.38, 5.49, 28.05], [-3.78, 2.1, 27.82], [-8.76, 4.74, 26.84], [-3.69, 4.84, 27.02], [-7.51, 0.57, 26.81], [-18.92, 2.41, 27.05], [-3.73, 0.83, 25.82], [-15.62, 3.68, 43.48], [-10.75, 1.5, 42.02], [-15.6, 1.45, 42.13], [-11.77, 3.94, 42.51], [-9.94, 5.51, 42.47], [-15.54, 5.25, 41.65], [-17.86, 2.16, 41.15], [-13.21, 4.65, 40.33], [-17.98, 4.81, 40.28], [-12.31, 0.63, 40.17], [-14.17, 2.12, 40.09], [-17.97, 0.75, 39.2], [-10.87, 4.03, 38.98], [-15.6, 1.41, 37.97], [-10.87, 1.41, 37.97], [-16.57, 3.99, 37.97], [-14.64, 5.39, 37.97], [-10.87, 5.37, 37.0], [-13.25, 2.09, 36.71], [-17.97, 4.68, 35.73], [-13.24, 4.69, 35.73], [-17.0, 0.7, 35.73], [-9.48, 2.12, 35.73], [-13.23, 0.73, 34.75], [-15.6, 4.0, 34.47], [-10.87, 1.41, 33.49], [-15.6, 1.41, 33.48], [-11.84, 3.99, 33.49], [-9.9, 5.39, 33.49], [-15.61, 5.37, 32.51], [-17.98, 2.09, 32.22], [-13.24, 4.68, 31.29], [-17.96, 4.69, 31.24], [-12.27, 0.71, 31.23], [-14.21, 2.11, 31.25], [-17.96, 0.71, 30.28], [-10.85, 3.98, 29.99], [-15.65, 1.41, 28.95], [-10.84, 1.44, 28.96], [-16.57, 4.02, 28.93], [-14.63, 5.4, 29.1], [-10.98, 5.36, 28.05], [-13.27, 2.08, 27.76], [-17.91, 4.92, 26.88], [-13.24, 4.59, 26.96], [-17.07, 0.94, 26.63], [-9.45, 1.97, 26.66], [-13.41, 0.43, 26.09]], "largest_force_eV_per_A": 0.05}, "notes_on_the_results": {"warnings": ["The joined cell has rearranged, moving an atom of F in YOF by 2.0 Å, and another search could end elsewhere.", "The crystals have begun to react or mix, and the values include that. These atoms have lost at least half of their shortest bonds to their own crystal, and are bonded to the other: 1 F of YOF (from Y to Mg)."]}, "run_times": ["structure search with the learned potential PET-MAD and D3 (276 atoms): 903 s on 16 vCPUs (AMD EPYC).", "r²SCAN+rVV10 potentials and edges of a bulk crystal in our DFT code, 2 runs (6 to 12 atoms): 11 to 12 s each on 16 vCPUs (AMD EPYC, Intel Xeon).", "HSE06 band edges of a bulk crystal in our DFT code, 2 runs (6 to 12 atoms): 9 to 14 s each on 16 vCPUs (AMD EPYC).", "r²SCAN+rVV10 relaxation of a slab in our DFT code (276 atoms): 2,440 s on 60 vCPUs (Intel Xeon).", "r²SCAN+rVV10 single point of a slab in our DFT code (276 atoms): 430 s on 60 vCPUs (Intel Xeon).", "r²SCAN+rVV10 relaxation of a slab in our DFT code, 2 runs (96 to 180 atoms): 280 to 979 s each on 16 vCPUs (Intel Xeon).", "r²SCAN+rVV10 single point of a slab in our DFT code, 2 runs (96 to 180 atoms): 182 to 183 s each on 16 vCPUs (Intel Xeon)."]}